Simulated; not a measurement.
{"material": "amorphous Al₅₉Mg₂₂Si₁₉ oxide", "family": "silicate, aluminate and oxynitride glasses", "design": {"Al": 59, "Mg": 22, "Sr": 0, "La": 0, "Y": 0, "Sc": 0, "Ta": 0, "Ti": 0, "nitrogen": 0}, "nominal_atomic_percent": {"Al": 23.74, "Mg": 8.85, "Si": 7.65, "O": 59.76}, "method": "One small cell of this glass, which a learned potential quenched from the melt. r²SCAN in the DFT code relaxed the atoms without spin, in a cell whose volume the potential had set, and HSE06 was run on the result. A gap lies between a cell's highest filled and lowest empty levels at Γ, so tail and defect states count. The formation energy is from the elements' crystals and O₂ and N₂ molecules, with no correction. The quench is many orders of magnitude faster than any real melt's, and the glass has no hydrogen or pores, so a deposited film may be denser or lighter. This composition may crystallise or unmix when it is really melted.", "check_against_measurements": "None of these values has been checked against measurements.", "atoms_in_the_cell": {"Al": 18, "Mg": 7, "O": 46, "Si": 6}, "shows_crystalline_order": false, "formation_energy_ev_per_atom": -3.049, "r2scan_gap_ev": 4.065, "hse06_gap_ev": 5.173, "relaxation": {"converged": true, "steps": 4, "energy_change_ev": -0.039, "largest_force_left_ev_per_angstrom": 0.048}, "structure_from_the_learned_potential": {"cubic_cell_side_angstrom": 9.794, "positions_angstrom": {"Al": [[6.306, 4.171, 3.633], [2.783, 2.818, 1.496], [9.72, 0.709, 2.545], [4.987, 9.049, 1.038], [0.364, 8.579, 5.051], [4.821, 6.846, 3.227], [7.959, 7.155, 6.921], [9.254, 5.722, 4.319], [2.682, 9.244, 6.817], [1.694, 4.0, 6.31], [2.026, 0.222, 0.134], [8.095, 4.866, 8.996], [6.834, 4.356, 6.193], [5.415, 9.225, 7.773], [2.07, 6.508, 5.198], [5.082, 7.253, 5.849], [0.409, 2.733, 9.069], [0.255, 7.895, 2.154]], "Mg": [[4.412, 1.847, 8.894], [5.666, 4.274, 0.829], [4.411, 2.347, 6.009], [3.092, 6.255, 0.817], [7.471, 8.864, 4.588], [8.606, 1.677, 5.338], [9.492, 9.552, 7.941]], "O": [[7.561, 2.729, 6.749], [4.263, 2.948, 0.685], [8.489, 7.886, 8.471], [2.062, 0.19, 5.123], [0.884, 5.103, 5.213], [8.434, 7.976, 1.325], [9.087, 9.694, 6.05], [2.735, 1.802, 2.923], [1.087, 6.669, 1.013], [7.091, 3.429, 9.196], [8.737, 7.202, 5.331], [4.202, 7.64, 1.786], [7.206, 6.016, 0.118], [7.711, 4.779, 4.635], [4.095, 8.087, 7.092], [3.772, 0.094, 0.099], [7.952, 5.401, 7.32], [0.986, 7.192, 3.775], [0.793, 3.242, 7.508], [1.605, 9.62, 8.269], [4.107, 0.694, 7.102], [9.308, 9.073, 3.492], [1.618, 1.996, 0.327], [5.894, 0.359, 1.979], [6.528, 2.991, 2.385], [8.384, 1.376, 1.735], [2.823, 5.278, 6.804], [6.112, 8.419, 9.535], [5.449, 5.653, 6.718], [4.48, 3.415, 7.649], [1.025, 9.46, 1.504], [1.552, 7.858, 6.225], [5.405, 5.306, 2.631], [6.539, 8.236, 6.687], [7.206, 1.037, 4.12], [5.604, 3.544, 5.096], [6.268, 0.989, 8.366], [8.891, 1.541, 8.717], [9.638, 4.355, 0.061], [5.942, 7.662, 4.287], [9.347, 5.229, 2.602], [0.375, 1.82, 3.937], [2.028, 4.43, 1.606], [3.727, 6.672, 4.636], [2.543, 2.763, 5.36], [4.199, 5.558, 9.189]], "Si": [[4.204, 5.016, 7.673], [7.411, 2.114, 8.271], [7.553, 7.613, 0.051], [6.958, 1.418, 2.532], [0.575, 5.144, 1.382], [1.976, 1.626, 4.329]]}}, "structure_relaxed_by_dft": {"cubic_cell_side_angstrom": 9.794, "positions_angstrom": {"Al": [[6.304, 4.16, 3.627], [2.788, 2.822, 1.507], [9.715, 0.705, 2.552], [4.972, 9.043, 1.047], [0.366, 8.581, 5.045], [4.816, 6.837, 3.232], [7.948, 7.159, 6.919], [9.259, 5.724, 4.322], [2.68, 9.243, 6.808], [1.708, 4.01, 6.322], [2.028, 0.229, 0.13], [8.089, 4.872, 9.002], [6.834, 4.353, 6.181], [5.411, 9.226, 7.762], [2.068, 6.509, 5.211], [5.078, 7.248, 5.845], [0.421, 2.732, 9.073], [0.253, 7.902, 2.16]], "Mg": [[4.414, 1.854, 8.885], [5.654, 4.266, 0.836], [4.407, 2.353, 6.008], [3.093, 6.259, 0.787], [7.464, 8.867, 4.588], [8.606, 1.67, 5.332], [9.491, 9.551, 7.937]], "O": [[7.573, 2.733, 6.75], [4.256, 2.946, 0.676], [8.488, 7.876, 8.471], [2.056, 0.196, 5.118], [0.885, 5.1, 5.22], [8.427, 7.983, 1.325], [9.087, 9.692, 6.05], [2.733, 1.808, 2.935], [1.082, 6.673, 1.011], [7.084, 3.434, 9.193], [8.733, 7.203, 5.329], [4.186, 7.632, 1.79], [7.204, 6.019, 0.132], [7.713, 4.781, 4.629], [4.093, 8.089, 7.085], [3.773, 0.098, 0.091], [7.957, 5.398, 7.32], [0.987, 7.191, 3.778], [0.809, 3.245, 7.519], [1.605, 9.637, 8.268], [4.105, 0.698, 7.102], [9.301, 9.066, 3.491], [1.629, 2.001, 0.331], [5.887, 0.345, 1.987], [6.526, 2.978, 2.381], [8.378, 1.35, 1.73], [2.837, 5.284, 6.817], [6.105, 8.416, 9.54], [5.462, 5.651, 6.709], [4.493, 3.415, 7.648], [1.026, 9.465, 1.5], [1.542, 7.865, 6.229], [5.393, 5.295, 2.628], [6.534, 8.242, 6.678], [7.217, 1.031, 4.115], [5.609, 3.539, 5.093], [6.28, 0.993, 8.361], [8.897, 1.547, 8.717], [9.639, 4.355, 0.06], [5.947, 7.647, 4.285], [9.347, 5.235, 2.6], [0.366, 1.814, 3.942], [2.034, 4.44, 1.598], [3.721, 6.664, 4.641], [2.537, 2.764, 5.369], [4.222, 5.555, 9.19]], "Si": [[4.225, 5.015, 7.675], [7.421, 2.12, 8.27], [7.551, 7.618, 0.051], [6.96, 1.408, 2.534], [0.578, 5.149, 1.387], [1.962, 1.634, 4.338]]}}, "run_times": ["a learned potential's quench at 7 K/ps in LAMMPS, 4 melts to a run, 4 runs (398 to 402 atoms): 2,803 to 4,567 s each on 4 vCPUs (AMD EPYC, Intel Xeon).", "a learned potential's quench of 6 small cells in LAMMPS (77 atoms): 204 s on 4 vCPUs (AMD EPYC).", "r²SCAN relaxation, 6 runs (77 to 82 atoms): 13 to 45 s each on 16 vCPUs (AMD EPYC, Intel Xeon).", "r²SCAN single point, 6 runs (77 to 82 atoms): 5 to 14 s each on 16 vCPUs (AMD EPYC, Intel Xeon).", "HSE06 single point, 6 runs (77 to 82 atoms): 15 to 45 s each on 16 vCPUs (AMD EPYC, Intel Xeon)."]}